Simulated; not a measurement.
{"formula": "Fr4Ca3Br10", "space_group": "I4/mmm", "property": "Bader charges", "method": {"name": "r²SCAN+rVV10, with Bader's analysis of the density", "program": "our DFT code", "known_error": "In our tests on over 100 crystals, our DFT code's and VASP's mean charges of an element differed by 0.01 e in the median, and by about 0.3 e at most, in perchlorates, where our DFT code's match a calculation with all the electrons."}, "notes": ["A Bader charge is not an oxidation state: in a salt it's usually smaller, and in an alloy it also counts how the atoms share the space.", "Our own script averages the atoms' charges, and gives any maximum of the density on a bond between two like atoms of a non-metal or metalloid to those atoms.", "The values leave out spin–orbit coupling.", "The remaining notes are on the crystal's structure and ground state.", "Nearly all the compounds of Fr from which the hull is built are copies of like elements' compounds, so a missing competing phase is likelier than usual.", "The gap of a halide in r²SCAN+rVV10 is typically 25 to 35% too narrow, by our tests."], "values": {"mean_charges_e": {"Fr": 0.87, "Ca": 1.55, "Br": -0.81}, "mean_basin_volumes_Å3": {"Fr": 45.1, "Ca": 13.2, "Br": 41.8}}, "structure": {"cell": {"a": 5.663, "c": 40.749}, "sites": [["Fr", "4e", 0, 0, 0.2993], ["Fr", "4e", 0, 0, 0.4317], ["Ca", "2a", 0, 0, 0], ["Ca", "4e", 0, 0, 0.1403], ["Br", "4c", 0, 0.5, 0], ["Br", "4e", 0, 0, 0.0698], ["Br", "4e", 0, 0, 0.21], ["Br", "8g", 0, 0.5, 0.1373]], "relaxed_in": "r²SCAN+rVV10", "starting_structure": "a guess, made by putting other elements into another crystal's structure, with its cell estimated from like compounds, by learned potentials and a fit to DFT's volumes"}, "ground_state": {"method": "r²SCAN+rVV10", "program": "our DFT code", "energy_above_hull_meV_per_atom": 2, "magnetic_order": "none"}, "notes_on_the_results": {"notes": ["The basins leave out 2% of the cell, where the density is under 0.001 electrons per bohr³."]}, "run_times": {"this_property": ["Our DFT code, r²SCAN+rVV10 single point with Bader charges (17 atoms, 81 k-points): 39 s on 16 vCPUs (Intel Xeon)."]}}